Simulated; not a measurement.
{"title": "Diffusion of F through Ir, as an interstitial", "series": ["F in elemental metals, between the sites", "Light impurities in Ir, between the sites"], "method": "Plane-wave PAW DFT in VASP 6.6.1, in a neutral periodic cell of the ideal crystal, of fixed size, with no spin–orbit coupling. The supercells have no spin, though PBEsol tested the guest's main structures for a moment. The learned potentials PET-OMat-S 1.0 and PET-MAD-S 1.6 proposed structures and shaped the optimiser's steps, and give none of the values. r²SCAN relaxed them with quicker settings: a coarse 2×2×2 k-mesh, a smearing of 0.2 eV, a cutoff of 400 eV, and softer PAW datasets, some with fewer semicore shells. Those also gave the guest's force constants, by central differences with the host held still. Its final energies are single points at 500 eV, with the recommended or harder datasets, on a 5×5×5 mesh in the coarse mesh's density (Harris's energy), extrapolated from a smearing of 0.1 eV to none. For those each structure was given any symmetry that it had within 0.1 Å, and stretched to those datasets' lattice, which was relaxed at 800 eV. r²SCAN+rVV10, PBEsol and RPBE gave single points at those structures on the coarse mesh, stretched to each one's own lattice (for r²SCAN+rVV10 only to first order, by the pressure), and take r²SCAN's correction for the mesh and its force constants. Each relaxed its own gases and elements.", "search": "Between them the potentials found 6 forms and tried 53 paths. r²SCAN's runs on those that could matter numbered 5 for single points, 1 for relaxations and 2 for searches for saddles. Each new saddle that converged was followed down to its ends. Twenty random cases were searched again, harder and from another seed but with the same potentials. They gave no path that was over 0.02 eV (1%) lower. The guest may push out a host atom that stays near, but the crystal has no other defect. In a real film, grain boundaries are often much faster than the lattice.", "definitions": "A migration barrier is the highest saddle of the lowest path found on which the guest can travel without end in those directions, over its lowest form. Directions are on the conventional cell's three axes. The diffusivity is a lone interstitial's, from harmonic transition-state theory for each hop found, summed over the crystal's network of them. It counts only the guest's own vibrations, and leaves out the host's, tunnelling, recrossing, expansion, melting and changes of phase. The theory fails where a barrier is under a few kT, and an error of 0.1 eV is 0.75 decades at 400 °C. The activation energy and D₀ are those of the tangent to ln D against 1/kT. The permeability is the interstitials' steady flux times a film's thickness, with 1 bar of each named gas on one side and no guest on the other. It assumes a dilute solution, surfaces in equilibrium with the gases, and that no compound of the guest forms, so under a reactive gas it's only a coefficient, to be scaled down to the guest's real activity. A relaxation volume is the defect's swelling of the crystal at a fixed shape: the rise in the cell's pressure times its volume, over the bulk modulus for an even scaling of the perfect crystal. A free crystal's can differ much where the crystal is anisotropic or its atoms shift under pressure, and a small one even in sign. The strain energy is roughly what the even swelling would release, and hasn't been taken off.", "known_errors": "We found no sound measurement for this sort of guest and host, so these values are unchecked. In tests, a still finer mesh moved barriers by up to 0.04 eV (3%) in eight cases, harder datasets at 600 eV by up to 0.01 eV (1%) in six, and a self-consistent density by as much in five. The fine mesh's own correction can be 0.2 eV (about 10%), so the path that the coarse one chose may not be quite the lowest. The cell's size wasn't tested. Relaxation volumes come from the coarse mesh, and were up to 12% off for five interstitials, and probably about 20% for copper's vacancy, though one doubtful test gave 50%. A hop that seemed to lie well under the highest had only one single point, which can miss its top.", "host": {"name": "Ir", "structure": "face-centred cubic", "space_group": "Fm-3m (225)", "r²SCAN lattice constants, Å": [3.853, 3.853, 3.853], "r²SCAN bulk modulus, under a uniform stretch with no relaxation, GPa": 378, "supercell": "108 sites, about 12 Å or more from their images"}, "traps": "In r²SCAN, a vacancy binds this guest by 3.97 eV. With vacancies in equilibrium, r²SCAN has only about 10^-19 of the guests as interstitials at 400 °C. So a measured diffusivity would be that much lower, unless the guest moves faster with vacancies, which wasn't calculated. Such traps lower the effective diffusivity, but not the steady permeation by interstitials.", "values": {"migration barrier in all three dimensions, eV": {"static": {"r²SCAN": 1.58, "r²SCAN+rVV10": 1.57, "PBEsol": 1.27, "RPBE": 1.26}, "with zero-point energies": {"r²SCAN": 1.55, "r²SCAN+rVV10": 1.54, "PBEsol": 1.24, "RPBE": 1.23}}, "agreement": "r²SCAN, r²SCAN+rVV10, PBEsol and RPBE put the lowest static barrier from 1.26 to 1.58 eV, a spread of 20% of r²SCAN's value.", "diffusivity": {"log₁₀ D, with D in m²/s": {"100 °C": {"r²SCAN": -27.3, "r²SCAN+rVV10": -27.1, "PBEsol": -23.0, "RPBE": -22.9}, "400 °C": {"r²SCAN": -17.8, "r²SCAN+rVV10": -17.7, "PBEsol": -15.4, "RPBE": -15.4}, "800 °C": {"r²SCAN": -13.4, "r²SCAN+rVV10": -13.3, "PBEsol": -11.9, "RPBE": -11.9}}, "activation energy at 400 °C, eV": {"r²SCAN": 1.58, "r²SCAN+rVV10": 1.57, "PBEsol": 1.26, "RPBE": 1.26}, "log₁₀ D₀ at 400 °C, with D₀ in m²/s": {"r²SCAN": -6.0, "r²SCAN+rVV10": -6.0, "PBEsol": -6.0, "RPBE": -6.0}}, "log₁₀ of the permeability, in atoms m⁻¹ s⁻¹": {"under F₂": {"100 °C": {"r²SCAN": -58.2, "r²SCAN+rVV10": -58.4, "PBEsol": -61.4, "RPBE": -59.9}, "400 °C": {"r²SCAN": -24.1, "r²SCAN+rVV10": -24.2, "PBEsol": -25.8, "RPBE": -25.0}, "800 °C": {"r²SCAN": -8.2, "r²SCAN+rVV10": -8.2, "PBEsol": -9.3, "RPBE": -8.8}}, "under HF and H₂": {"100 °C": {"r²SCAN": -95.6, "r²SCAN+rVV10": -95.8, "PBEsol": -98.5, "RPBE": -95.6}, "400 °C": {"r²SCAN": -44.9, "r²SCAN+rVV10": -45.0, "PBEsol": -46.5, "RPBE": -44.9}, "800 °C": {"r²SCAN": -21.4, "r²SCAN+rVV10": -21.4, "PBEsol": -22.4, "RPBE": -21.4}}}}, "the lowest form, in r²SCAN": {"form": "The guest lies 1.67 Å from the nearest site, which is one of Ir.", "guest's nearest atoms' distances, Å": {"Ir": [2.01, 2.01, 2.01, 2.01]}, "guest's Bader charge, e": -0.64, "guest's Bader volume, Å³": 6.6, "quanta of the guest's vibrations, meV": [61, 61, 61], "relaxation volume, Å³": 14.6, "strain energy of the fixed cell, eV": 0.16, "atoms around the guest (x y z from it, Å)": "Ir 1.16 1.16 1.16; Ir -1.16 -1.16 1.16; Ir 1.16 -1.16 -1.16; Ir -1.16 1.16 -1.16; Ir 0.96 0.96 -2.89; Ir -0.96 -0.96 -2.89; Ir 0.96 -0.96 2.89; Ir -0.96 0.96 2.89; Ir -2.89 0.96 0.96; Ir 2.89 -0.96 0.96; Ir 0.96 -2.89 0.96; Ir -0.96 2.89 0.96; Ir -2.89 -0.96 -0.96; Ir 2.89 0.96 -0.96; Ir 0.96 2.89 -0.96; Ir -0.96 -2.89 -0.96"}, "the highest saddle for travel in all three dimensions, in r²SCAN": {"on a hop in which": "the guest moves 1.93 Å", "form": "The guest lies 1.58 Å from the nearest site, which is one of Ir.", "guest's nearest atoms' distances, Å": {"Ir": [1.97, 1.97, 2.21, 2.21, 2.47, 2.47]}, "guest's Bader charge, e": -0.67, "guest's Bader volume, Å³": 6.5, "quanta of the guest's vibrations across the path, meV": [51, 68], "relaxation volume, Å³": 14.7, "strain energy of the fixed cell, eV": 0.16, "atoms around the guest (x y z from it, Å)": "Ir 0.00 -0.49 1.91; Ir 0.00 1.91 -0.49; Ir -2.11 -0.47 -0.47; Ir 2.11 -0.47 -0.47; Ir 0.00 -0.43 -2.44; Ir 0.00 -2.44 -0.43; Ir -1.91 1.52 1.52; Ir 1.91 1.52 1.52; Ir -1.92 1.53 -2.31; Ir 1.92 1.53 -2.31; Ir -1.92 -2.31 1.53; Ir 1.92 -2.31 1.53"}, "path": {"about": "These hops can be repeated without end, with any steps between forms that differ by under 0.35 Å, which are taken to have no barrier and aren't listed. Energies here are r²SCAN's with the quicker settings, which can be 0.1 eV or more off, over form A, which is the lowest. A form with no energy wasn't fully relaxed in DFT, and its shape may be a learned potential's.", "forms": {"A": {"energy, eV": 0.0, "form": "The guest lies 1.67 Å from the nearest site, which is one of Ir.", "guest's nearest atoms' distances, Å": {"Ir": [2.01, 2.01, 2.01, 2.01]}}}, "hops": [{"from": "A", "to": "A", "in which": "the guest moves 1.93 Å", "top, eV": 1.7}]}, "run_times": ["a perfect crystal, relaxed in r²SCAN in VASP, 3 runs (1 atoms): 59 to 123 s each on 32 vCPUs (AMD EPYC, Intel Xeon).", "a perfect crystal, relaxed in PBEsol in VASP, 2 runs (1 atoms): 42 to 45 s each on 32 vCPUs (AMD EPYC).", "a perfect crystal, relaxed in RPBE in VASP, 2 runs (1 atoms): 52 to 57 s each on 32 vCPUs (AMD EPYC).", "a perfect crystal, relaxed in r²SCAN+rVV10 in VASP, 2 runs (1 atoms): 91 to 92 s each on 32 vCPUs (AMD EPYC).", "a reference gas, relaxed in r²SCAN in VASP, with its vibrations, 3 runs (2 atoms): 197 to 355 s each on 16 vCPUs (AMD EPYC, Intel Xeon).", "a reference gas, relaxed in PBEsol in VASP, with its vibrations, 3 runs (2 atoms): 142 to 195 s each on 16 vCPUs (AMD EPYC, Intel Xeon).", "a reference gas, relaxed in RPBE in VASP, with its vibrations, 3 runs (2 atoms): 90 to 153 s each on 16 vCPUs (AMD EPYC).", "a reference gas, relaxed in r²SCAN+rVV10 in VASP, with its vibrations, 3 runs (2 atoms): 550 to 829 s each on 16 vCPUs (AMD EPYC).", "single points in r²SCAN and r²SCAN+rVV10 in VASP, with Bader charges by critic2, and r²SCAN's levels on the fine mesh, 3 runs (108 to 109 atoms): 2,092 to 3,989 s each on 32 vCPUs (AMD EPYC, Intel Xeon).", "a PBEsol single point in VASP, on the coarse mesh, 3 runs (108 to 109 atoms): 671 to 1,749 s each on 16 vCPUs (AMD EPYC, Intel Xeon).", "a RPBE single point in VASP, on the coarse mesh, 3 runs (108 to 109 atoms): 754 to 1,183 s each on 16 vCPUs (AMD EPYC).", "a search for forms and paths with the learned potential PET-OMat-S 1.0, which only proposes structures (109 atoms): 385 s on 8 vCPUs (AMD EPYC).", "a search for forms and paths with the learned potential PET-MAD-S 1.6, which only proposes structures (109 atoms): 822 s on 8 vCPUs (AMD EPYC).", "the choice of the next runs, with any further paths from the learned potential PET-OMat-S 1.0, 5 runs: 2 to 3 s each on 4 vCPUs (AMD EPYC, Intel Xeon).", "a r²SCAN single point in VASP, to screen a proposed structure, 5 runs (109 atoms): 705 to 3,281 s each on 16 vCPUs (AMD EPYC).", "a r²SCAN relaxation in VASP, with the guest's force constants (109 atoms): 3,054 s on 32 vCPUs (AMD EPYC).", "a r²SCAN search for a saddle in VASP, with the guest's force constants and a descent to its ends (109 atoms): 3,048 s on 32 vCPUs (AMD EPYC).", "a r²SCAN search for a saddle in VASP, from an elastic band, with the guest's force constants and a descent to its ends (109 atoms): 26,696 s on 32 vCPUs (AMD EPYC).", "PBEsol single points in VASP, with and without spin, 2 runs (109 atoms): 2,761 to 2,955 s each on 16 vCPUs (AMD EPYC)."]}